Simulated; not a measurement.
{"series": "Sb clusters on monolayer WSe₂", "what_changes": "the number of atoms", "about": "These values are gathered from the members' own records, and the series may have further members that aren't given here. A pair of members is compared in the methods that have both. The methods disagree on it if two put it in opposite orders, each by more than any stated margin, and it's otherwise too close to tell if one is within that margin. Signs are counted likewise. A percentage is null where the mean size is within the margin. Agreement between methods doesn't show that they're right.", "quantities": [{"quantity": "heaped less flat, for the whole cluster (positive if flat is lower), in eV", "methods_and_checks": ["Slab DFT in our DFT code, on the lowest flat and heaped clusters that a search with learned potentials and DFT found. Each semilocal method relaxed those, and any hybrid's or VASP's values are single points. A positive binding is a gain. One that breaks or much stretches a bond of the slab counts as reacted, and is used only where no other was found, or where most clusters react. A cluster is heaped if an atom sits on top of others, or stands over 1.2 Å above one and clearly further from the slab, so an upright one counts. Any other is called flat, and can be tilted, puckered or even three-dimensional. Either may be a saddle. This method missed our own marks against measurements. In r²SCAN+rVV10, dimers' binding on metals had a median error of 47% (0.09 eV; always guessing the measured median gives 34%), too strong in 6 of 14, with the right sign in 10 of 11 changes over 0.1 eV. Lone atoms' binding, nearly all on metals, had a median error of 26% (0.53 eV; always guessing the measured median gives 15%), too strong in 21 of 26, with the right sign in 48 of 62 changes over 0.1 eV. Whether the flat cluster of six is the lower gave the observed wetting in 50 of 59 pairs, and wrongly said 'wets' in 9 and 'does not wet' in 0, while guessing that metals alone are wetted gets 50. No nitride, silica or passivated face was among these. The search can miss a form's lowest cluster, and the slab, its mesh or a sheet's cell can be too small. A search of twice the effort from another seed, on 25 random pairs whose surface mostly stays intact, ended over 0.1 eV lower for 8 of 129 structures and as much higher for 1 (by at most 1.2 eV, or 11% of that one's binding against free atoms). It found 6 forms that the first hadn't, and missed 3. With a denser mesh (and a metal one layer thicker) or a wider sheet, the binding per atom of 12 clusters of four against free atoms moved by at most 0.09 eV (2%). Heaped less flat moved by at most 0.11 eV (10% of its mean size), but for one case whose new search missed the lowest heap, by 2.0 eV."], "members": [{"member": "2 atoms", "note": "Its own record lists doubts.", "r²SCAN+rVV10": 0.06, "PBEsol": 0.03, "rev-vdW-DF2": 0.07, "HSE06+D3(BJ)": 0.16}, {"member": "3 atoms", "note": "Its own record lists doubts.", "r²SCAN+rVV10": 0.2}, {"member": "4 atoms", "note": "Its own record lists doubts.", "r²SCAN+rVV10": -1.63, "PBEsol": -1.87, "rev-vdW-DF2": -1.68, "HSE06+D3(BJ)": -1.53, "r²SCAN+rVV10 in VASP": -1.63}, {"member": "5 atoms", "note": "Its own record lists doubts.", "r²SCAN+rVV10": -0.93, "PBEsol": -1.03, "rev-vdW-DF2": -0.81}, {"member": "6 atoms", "note": "Its flat form's atoms differ in height by 1.1 Å, so that form isn't a level layer. Its own record lists doubts.", "r²SCAN+rVV10": -1.9, "PBEsol": -1.87, "rev-vdW-DF2": -1.64, "HSE06+D3(BJ)": -1.85}], "agreement": {"margin": 0.05, "all methods": {"on_each_member's_sign": {"agree": 3, "disagree": 0, "too_close_to_tell": 1}, "on_each_pair's_order": {"agree": 5, "disagree": 0, "too_close_to_tell": 1}}, "PBEsol against r²SCAN+rVV10": {"on_each_member's_sign": {"agree": 3, "disagree": 0, "too_close_to_tell": 1}, "on_each_pair's_order": {"agree": 5, "disagree": 0, "too_close_to_tell": 1}, "mean_difference": -0.085, "mean_absolute_difference_as_percent_of_the_mean_size": 8.8, "mean_absolute_difference_in_changes_between_members_as_percent_of_their_mean_size": 13.4}, "rev-vdW-DF2 against r²SCAN+rVV10": {"on_each_member's_sign": {"agree": 4, "disagree": 0}, "on_each_pair's_order": {"agree": 5, "disagree": 0, "too_close_to_tell": 1}, "mean_difference": 0.085, "mean_absolute_difference_as_percent_of_the_mean_size": 9.7, "mean_absolute_difference_in_changes_between_members_as_percent_of_their_mean_size": 15.8}, "HSE06+D3(BJ) against r²SCAN+rVV10": {"on_each_member's_sign": {"agree": 3, "disagree": 0}, "on_each_pair's_order": {"agree": 3, "disagree": 0}, "mean_difference": 0.0833, "mean_absolute_difference_as_percent_of_the_mean_size": 7.0, "mean_absolute_difference_in_changes_between_members_as_percent_of_their_mean_size": 2.6}}}, {"quantity": "binding of the last atom, against a lone adatom, in eV", "methods_and_checks": ["Slab DFT in our DFT code, on the lowest flat and heaped clusters that a search with learned potentials and DFT found. Each semilocal method relaxed those, and any hybrid's or VASP's values are single points. A positive binding is a gain. One that breaks or much stretches a bond of the slab counts as reacted, and is used only where no other was found, or where most clusters react. A cluster is heaped if an atom sits on top of others, or stands over 1.2 Å above one and clearly further from the slab, so an upright one counts. Any other is called flat, and can be tilted, puckered or even three-dimensional. Either may be a saddle. This method missed our own marks against measurements. In r²SCAN+rVV10, dimers' binding on metals had a median error of 47% (0.09 eV; always guessing the measured median gives 34%), too strong in 6 of 14, with the right sign in 10 of 11 changes over 0.1 eV. Lone atoms' binding, nearly all on metals, had a median error of 26% (0.53 eV; always guessing the measured median gives 15%), too strong in 21 of 26, with the right sign in 48 of 62 changes over 0.1 eV. Whether the flat cluster of six is the lower gave the observed wetting in 50 of 59 pairs, and wrongly said 'wets' in 9 and 'does not wet' in 0, while guessing that metals alone are wetted gets 50. No nitride, silica or passivated face was among these. The search can miss a form's lowest cluster, and the slab, its mesh or a sheet's cell can be too small. A search of twice the effort from another seed, on 25 random pairs whose surface mostly stays intact, ended over 0.1 eV lower for 8 of 129 structures and as much higher for 1 (by at most 1.2 eV, or 11% of that one's binding against free atoms). It found 6 forms that the first hadn't, and missed 3. With a denser mesh (and a metal one layer thicker) or a wider sheet, the binding per atom of 12 clusters of four against free atoms moved by at most 0.09 eV (2%). Heaped less flat moved by at most 0.11 eV (10% of its mean size), but for one case whose new search missed the lowest heap, by 2.0 eV."], "members": [{"member": "2 atoms", "note": "Its own record lists doubts.", "r²SCAN+rVV10": 2.67, "PBEsol": 3.2, "rev-vdW-DF2": 3.06, "HSE06+D3(BJ)": 2.55}, {"member": "3 atoms", "note": "Its own record lists doubts.", "r²SCAN+rVV10": 2.38, "PBEsol": 2.61, "rev-vdW-DF2": 2.34}, {"member": "4 atoms", "note": "Its own record lists doubts.", "r²SCAN+rVV10": 3.59, "PBEsol": 3.99, "rev-vdW-DF2": 3.64}, {"member": "5 atoms", "note": "Its own record lists doubts.", "r²SCAN+rVV10": 1.44, "PBEsol": 1.7, "rev-vdW-DF2": 1.55}, {"member": "6 atoms", "note": "Its flat form's atoms differ in height by 1.1 Å, so that form isn't a level layer. Its own record lists doubts.", "r²SCAN+rVV10": 2.58, "PBEsol": 2.96, "rev-vdW-DF2": 2.7}], "agreement": {"margin": 0.05, "all methods": {"on_each_member's_sign": {"agree": 5, "disagree": 0}, "on_each_pair's_order": {"agree": 10, "disagree": 0}}, "PBEsol against r²SCAN+rVV10": {"on_each_member's_sign": {"agree": 5, "disagree": 0}, "on_each_pair's_order": {"agree": 10, "disagree": 0}, "mean_difference": 0.36, "mean_absolute_difference_as_percent_of_the_mean_size": 14.2, "mean_absolute_difference_in_changes_between_members_as_percent_of_their_mean_size": 16.1}, "rev-vdW-DF2 against r²SCAN+rVV10": {"on_each_member's_sign": {"agree": 5, "disagree": 0}, "on_each_pair's_order": {"agree": 10, "disagree": 0}, "mean_difference": 0.126, "mean_absolute_difference_as_percent_of_the_mean_size": 5.6, "mean_absolute_difference_in_changes_between_members_as_percent_of_their_mean_size": 20.3}}}]}